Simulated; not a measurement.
{"formula": "SrAgGa3", "space_group": "I-4m2", "property": "Bader charges", "method": {"name": "r²SCAN, with Bader's analysis of the density", "program": "our DFT code", "known_error": "In our tests on over 100 crystals, our DFT code's and VASP's mean charges of an element differed by 0.01 e in the median, and by about 0.3 e at most, in perchlorates, where our DFT code's match a calculation with all the electrons."}, "notes": ["Sites are numbered by element in the order of the structure's list, and are given only where an element's atoms differ by 0.05 e or more.", "A Bader charge is not an oxidation state: in a salt it's usually smaller, and in an alloy it also counts how the atoms share the space.", "Our own script averages the atoms' charges, and gives any maximum of the density on a bond between two like atoms of a non-metal or metalloid to those atoms.", "Electrons between the atoms, as in an electride, count as an atom's unless the density has a maximum there."], "structure": {"cell": {"a": 4.406, "c": 10.886}, "sites": [["Sr", "2a", 0, 0, 0], ["Ag", "2c", 0, 0.5, 0.25], ["Ga", "2d", 0, 0.5, 0.75], ["Ga", "4e", 0, 0, 0.3835]], "relaxed_in": "r²SCAN", "starting_structure": "a guess, made by putting other elements into another crystal's structure, and relaxing or resizing it with learned potentials"}, "values": {"mean_charges_e": {"Sr": 1.38, "Ag": -0.52, "Ga": -0.29}, "charges_of_unlike_sites_e": {"Ga1": -0.18, "Ga2": -0.34}, "mean_basin_volumes_Å3": {"Sr": 19.3, "Ag": 22.9, "Ga": 21.2}}, "ground_state": {"method": "r²SCAN", "program": "our DFT code", "energy_above_hull_meV_per_atom": 0, "magnetic_order": "none"}, "run_times": {"this_property": ["Our DFT code, r²SCAN single point with Bader charges (5 atoms, 864 k-points): 19 s on 4 vCPUs (AMD EPYC)."]}}